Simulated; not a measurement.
{"material": "Fddd TiGe₂(010) on R-3 BaSnF₆(11-20)", "family": "metals on semiconductors and insulators", "design": {"substrate": "BaSnF6", "film": "TiGe2", "fit": 1}, "method": "One abrupt interface between two stoichiometric slabs in vacuum, at 0 K, with the film strained to the substrate. Indices are on the axes of each space group's standard setting. Each crystal was relaxed beforehand in r²SCAN+rVV10 in VASP. The learned potential PET-MAD ranked its faces and endings, and with D3 chose the arrangement, and but for magnetic metals and some other magnets set the film's thinning and inner displacements and each slab's far face, which DFT holds as they are. r²SCAN+rVV10 in our DFT code (PAW, 480 eV, dipole correction) relaxed up to 6 Å on each side of the interface, and the same atoms of each slab alone, for up to three pairs of endings. The values are those of the pair with the highest work of separation less the cost of its two cuts, which is the potential's less what the bare slabs gain in DFT. Band edges are those of the unstrained bulk crystals in HSE06, plus any spin–orbit shift from r²SCAN in VASP, lined up by the atoms' potentials in each slab's middle, and followed to the interface along any field there.", "check_against_measurements": {"summary": "The barriers were compared with published measurements on 249 pairs, whatever face was measured and with a pair's two barriers related by its measured gap, and were 0.45 eV off for electrons and 0.53 for holes (root mean square), with the largest misses on wide gaps. Their differences between two substrates under one metal beat predicting none, though for electrons only narrowly without the gaps of over 5 eV, but those between two metals on one substrate didn't: they were 0.44 eV off against 0.38, though 70% of those measured at 0.2 eV or more had the right sign. The works were compared with those of 62 pairs, mostly from liquid drops on ceramics or glass and then raised by 28% (the median by which the solid metals' calculated surface energies exceed their liquids' measured surface tensions), and were 0.76 J/m² too high on average, most of all on nitrides, SiC and diamond, and their differences were worse than predicting none (1.04 against 0.54 J/m²). The dipole is unchecked. Where two metals' barriers were calculated to differ by 0.65 eV or more, the measured difference was typically a third of that, so a ranking of metals is the calculation's, and may not hold in real contacts. The 25 electron barriers that were calculated at 0.6 eV or less, with 1.5 eV or more for holes, were 0.5 eV too low on average. About a fifth of the library was added after this comparison: most of its magnets, ordered alloys and semimetals, every crystal of over 24 atoms, and those with Pr, Nd or a noble gas. Eleven electron barriers with those metals, seven of them Cr's, were then 0.77 eV off, or 0.43 without Cr on BN, which was 2.2 eV too low. Three more were stopped unfinished.", "properties": {"electron barrier": {"bar": "missed, with an error in a change of substrate of 0.63 eV, against a bar of 0.40 and 1.31 for predicting no change", "least_change_taken_as_resolved": "0.65 eV"}, "hole barrier": {"bar": "missed, with an error in a change of substrate of 0.80 eV, against a bar of 0.40 and 1.71 for predicting no change", "least_change_taken_as_resolved": "0.8 eV"}}, "failed": {"a barrier's change between two metals on one substrate": "an error of 0.44 eV, against a bar of 0.40 and 0.38 for predicting no change", "work of separation": "an error in a change of 1.04 J/m², against a bar of 0.45 and 0.54 for predicting no change"}}, "known_limit": "Against measurements of liquid metals on crystals with a gap, this method's works of separation did worse than predicting no change. They are those of ideal, clean faces, and can be many times the measured ones, above all on diamond, SiC and nitrides.", "warnings": ["Nothing tests how far the two crystals would react in time, or whether this interface could be grown. Other faces, endings or oxygen contents can give very different values."], "caution": "Some of these results are doubtful; see the notes after them.", "substrate": {"formula": "BaSnF6", "space_group": "R-3", "lattice_lengths_A": [7.32, 7.32, 7.318], "face": "(11-20)", "cells_in_the_ending": 1, "outer_planes_before_relaxing": "F, F at 0.4 Å, F at 1.1 Å, BaSn at 1.5 Å", "on_the_relaxed_bare_face": "each element's outermost atom lies at a depth of 0.0 Å for F, 1.4 Å for Sn and 1.6 Å for Ba", "hse06_gap_eV": 7.75, "r2scan_rvv10_gap_without_spin_orbit_coupling_eV": 6.27, "spin_orbit_coupling_included": true, "bare_ionisation_energy_eV": 11.16, "bare_electron_affinity_eV": 3.41}, "film": {"formula": "TiGe2", "space_group": "Fddd", "lattice_lengths_A": [5.016, 8.589, 8.74], "face": "(010)", "cells_in_the_ending": 1, "outer_planes_before_relaxing": "Ge, Ti at 0.7 Å, Ge at 1.4 Å, Ge at 2.1 Å", "on_the_relaxed_bare_face": "each element's outermost atom lies at a depth of 0.0 Å for Ge and 0.8 Å for Ti", "note": "The lattice lengths are the unstrained crystal's, and the bare levels the strained film's.", "bare_work_function_eV": 4.7}, "fit": "3 cells of TiGe₂(010) on 2 of BaSnF₆(11-20), with [10-1] along [1-10-1], in 61.9 Å² and 134 atoms; the film is strained by −2.7% and −3.3% in the plane and +1.7% along its normal", "values": {"electron_barrier_eV": 0.37, "hole_barrier_eV": 7.38, "work_of_separation_J_per_m2": 0.34, "shortest_distance_across_A": 2.25, "interface_dipole_eV": 0.92}, "standard_errors": {"electron_barrier_eV": 0.2, "hole_barrier_eV": 0.2, "interface_dipole_eV": 0.2}, "definitions": {"electron_barrier_eV": "The substrate's conduction edge less the Fermi level.", "hole_barrier_eV": "The Fermi level less the substrate's valence edge.", "work_of_separation_J_per_m2": "The energy to part the interface into two relaxed slabs, with the film still strained.", "shortest_distance_across_A": "The shortest distance between an atom of the substrate and one of the film.", "interface_dipole_eV": "How far joining raises the film's levels against the substrate's, from where a common vacuum level puts them.", "standard_errors": "Rough allowances for tied endings, a field in a slab, charge in r²SCAN's bands or a semimetal's gap on the k-mesh. They aren't statistical, and leave out the method's own error."}, "search": ["the learned potential PET-MAD, with D3's dispersion, relaxed 32 placings, and has a work of separation of 0.69 J/m² for this one", "BaSnF₆ ends, before relaxing and in one cell of its face, in F, F at 0.4 Å, F at 1.1 Å, BaSn at 1.5 Å", "TiGe₂ ends, before relaxing and in one cell of its face, in Ge, Ti at 0.7 Å, Ge at 1.4 Å, Ge at 2.1 Å"], "other_endings": [], "bonding": "shortest distance across 2.25 Å (Ti–F, the film's atom first); contacts within 1.17 times their covalent radii and 0.7 Å of both atoms' shortest: Ti–F 3.2 per nm² at 2.25–2.35 Å, Ti–Ba 1.6 per nm² at 4.20 Å", "structure": {"cell_A": [[4.88, 0.0, 0.0], [2.437, 12.676, 0.0], [0.0, 0.0, 44.8]], "symbols": "F F F Ba Sn F F F F F F Ba Sn F F F F F F Ba Sn F F F F F F Ba Sn F F F F F F Ba Sn F F F F F F Ba Sn F F F F F F Ba Sn F F F F F F Ba Sn F F F F F F Ba Sn F F F F F F Ba Sn F F F Ge Ti Ge Ge Ti Ge Ge Ti Ge Ge Ti Ge Ge Ti Ge Ge Ti Ge Ge Ti Ge Ge Ti Ge Ge Ti Ge Ge Ti Ge Ge Ti Ge Ge Ti Ge Ge Ti Ge Ge Ti Ge Ge Ti Ge Ge Ti Ge Ge Ti Ge Ge Ti Ge", "substrate_atoms": 80, "positions_from_the_learned_potential_A": [[0.85, 2.13, 6.64], [3.31, 3.86, 6.95], [1.04, 4.99, 7.63], [3.68, 6.33, 8.21], [1.8, 3.18, 7.99], [2.62, 1.41, 8.43], [5.19, 2.67, 9.2], [2.73, 4.04, 9.55], [5.16, 5.48, 10.31], [4.01, 0.5, 10.73], [1.76, 1.79, 11.38], [4.26, 3.17, 11.75], [1.22, 6.33, 11.83], [1.9, 4.52, 12.23], [4.52, 5.83, 12.9], [3.39, 0.87, 13.31], [0.88, 2.3, 13.97], [3.4, 3.68, 14.38], [1.15, 4.98, 15.06], [3.66, 6.34, 15.47], [1.83, 3.17, 15.47], [2.51, 1.36, 15.89], [5.13, 2.66, 16.56], [2.78, 4.04, 16.97], [5.15, 5.47, 17.63], [4.01, 0.51, 18.04], [1.76, 1.81, 18.72], [4.26, 3.17, 19.01], [1.22, 6.34, 19.1], [1.94, 4.57, 19.63], [4.58, 5.82, 20.28], [3.35, 0.92, 20.61], [0.76, 2.45, 21.41], [3.33, 3.8, 22.14], [1.06, 4.96, 22.92], [4.83, 0.02, 22.6], [1.71, 3.09, 23.01], [2.5, 1.28, 23.13], [5.12, 2.28, 24.12], [2.35, 3.46, 24.86], [4.51, 8.47, 6.64], [2.09, 10.2, 6.95], [4.7, 11.33, 7.63], [2.45, 12.66, 8.21], [5.46, 9.52, 7.99], [6.28, 7.75, 8.43], [3.97, 9.0, 9.2], [6.39, 10.38, 9.55], [3.94, 11.82, 10.31], [2.79, 6.84, 10.73], [5.42, 8.13, 11.38], [3.04, 9.51, 11.75], [4.88, 12.67, 11.83], [5.56, 10.86, 12.23], [3.3, 12.16, 12.9], [2.17, 7.21, 13.31], [4.54, 8.63, 13.97], [2.18, 10.02, 14.38], [4.81, 11.32, 15.06], [7.32, 12.68, 15.47], [5.49, 9.51, 15.47], [6.17, 7.69, 15.89], [3.91, 8.99, 16.56], [6.44, 10.38, 16.97], [3.93, 11.8, 17.63], [2.79, 6.85, 18.04], [5.42, 8.15, 18.72], [3.04, 9.52, 19.03], [2.44, 0.0, 19.09], [5.57, 10.9, 19.62], [3.3, 12.19, 20.2], [2.14, 7.22, 20.65], [4.53, 8.69, 21.36], [2.17, 10.05, 21.86], [4.72, 11.34, 22.45], [3.61, 6.45, 22.69], [5.45, 9.56, 22.89], [6.18, 7.76, 23.28], [3.94, 9.01, 23.98], [6.3, 10.7, 24.39], [1.34, 2.38, 38.16], [2.52, 0.25, 37.38], [0.08, 0.26, 36.85], [3.73, 2.37, 36.19], [1.29, 2.37, 35.29], [2.52, 0.26, 34.6], [0.08, 0.26, 33.92], [3.74, 2.37, 33.18], [1.3, 2.37, 32.46], [2.52, 0.26, 31.72], [0.08, 0.26, 30.98], [3.71, 2.36, 30.21], [1.26, 2.34, 29.48], [2.52, 0.25, 28.84], [2.54, 4.44, 28.0], [3.69, 2.3, 27.32], [1.24, 2.54, 26.5], [2.1, 0.18, 26.06], [3.78, 6.6, 38.16], [4.96, 4.47, 37.38], [2.52, 4.49, 36.85], [1.29, 6.59, 36.19], [3.73, 6.59, 35.29], [4.96, 4.48, 34.6], [2.52, 4.48, 33.92], [1.29, 6.59, 33.18], [3.73, 6.6, 32.46], [4.96, 4.48, 31.72], [2.52, 4.47, 30.98], [1.28, 6.6, 30.32], [3.72, 6.59, 29.65], [4.95, 4.49, 28.91], [4.99, 8.74, 28.08], [6.11, 6.48, 27.52], [3.68, 6.71, 26.95], [4.65, 4.63, 26.11], [6.22, 10.83, 38.16], [2.52, 8.7, 37.38], [4.96, 8.72, 36.85], [3.73, 10.82, 36.19], [6.17, 10.82, 35.29], [2.52, 8.71, 34.6], [4.95, 8.71, 33.92], [3.73, 10.82, 33.18], [6.17, 10.82, 32.46], [2.51, 8.71, 31.72], [4.95, 8.72, 31.0], [3.75, 10.84, 30.25], [6.19, 10.84, 29.53], [2.54, 8.72, 28.93], [0.08, 0.23, 27.86], [3.68, 10.72, 27.31], [6.11, 10.86, 26.55], [2.02, 8.46, 26.17]], "relaxed_positions_A": [[0.85, 2.13, 6.64], [3.31, 3.86, 6.95], [1.04, 4.99, 7.63], [3.68, 6.33, 8.21], [1.8, 3.18, 7.99], [2.62, 1.41, 8.43], [5.19, 2.67, 9.2], [2.73, 4.04, 9.55], [5.16, 5.48, 10.31], [4.01, 0.5, 10.73], [1.76, 1.79, 11.38], [4.26, 3.17, 11.75], [1.22, 6.33, 11.83], [1.9, 4.52, 12.23], [4.52, 5.83, 12.9], [3.39, 0.87, 13.31], [0.88, 2.3, 13.97], [3.4, 3.68, 14.38], [1.15, 4.98, 15.06], [3.66, 6.34, 15.47], [1.83, 3.17, 15.47], [2.51, 1.36, 15.89], [5.13, 2.66, 16.56], [2.78, 4.04, 16.97], [5.15, 5.47, 17.63], [4.01, 0.51, 18.04], [1.76, 1.81, 18.72], [4.25, 3.18, 19.15], [1.22, 6.35, 19.12], [1.94, 4.56, 19.56], [4.58, 5.8, 20.27], [3.4, 0.9, 20.59], [0.82, 2.52, 21.27], [3.27, 3.8, 22.05], [1.06, 4.98, 22.85], [4.78, -0.02, 22.71], [1.66, 3.09, 22.97], [2.37, 1.24, 23.01], [4.91, 2.34, 23.8], [2.26, 3.36, 24.82], [4.51, 8.47, 6.64], [2.09, 10.2, 6.95], [4.7, 11.33, 7.63], [2.45, 12.66, 8.21], [5.46, 9.52, 7.99], [6.28, 7.75, 8.43], [3.97, 9.0, 9.2], [6.39, 10.38, 9.55], [3.94, 11.82, 10.31], [2.79, 6.84, 10.73], [5.42, 8.13, 11.38], [3.04, 9.51, 11.75], [4.88, 12.67, 11.83], [5.56, 10.86, 12.23], [3.3, 12.16, 12.9], [2.17, 7.21, 13.31], [4.54, 8.63, 13.97], [2.18, 10.02, 14.38], [4.81, 11.32, 15.06], [7.32, 12.68, 15.47], [5.49, 9.51, 15.47], [6.17, 7.69, 15.89], [3.91, 8.99, 16.56], [6.44, 10.38, 16.97], [3.93, 11.8, 17.63], [2.79, 6.85, 18.04], [5.42, 8.15, 18.72], [3.05, 9.52, 19.17], [2.44, 0.01, 19.11], [5.56, 10.89, 19.56], [3.3, 12.19, 20.19], [2.17, 7.2, 20.63], [4.55, 8.66, 21.31], [2.13, 10.02, 21.78], [4.69, 11.29, 22.36], [3.6, 6.41, 22.8], [5.44, 9.53, 22.87], [6.13, 7.71, 23.22], [3.85, 8.97, 23.85], [6.27, 10.68, 24.32], [1.37, 2.36, 38.19], [2.55, 0.23, 37.41], [0.11, 0.25, 36.88], [3.76, 2.36, 36.22], [1.32, 2.35, 35.32], [2.55, 0.24, 34.64], [0.1, 0.24, 33.95], [3.76, 2.36, 33.22], [1.32, 2.36, 32.49], [2.54, 0.24, 31.75], [0.1, 0.25, 30.97], [3.75, 2.35, 30.27], [1.3, 2.34, 29.56], [2.56, 0.25, 28.9], [2.58, 4.44, 28.08], [3.74, 2.26, 27.34], [1.29, 2.52, 26.67], [2.32, 0.26, 26.09], [3.8, 6.59, 38.19], [4.99, 4.46, 37.41], [2.55, 4.48, 36.88], [1.32, 6.58, 36.22], [3.76, 6.58, 35.32], [4.98, 4.47, 34.64], [2.54, 4.47, 33.95], [1.32, 6.58, 33.22], [3.76, 6.58, 32.49], [4.98, 4.47, 31.75], [2.54, 4.46, 30.98], [1.32, 6.59, 30.32], [3.75, 6.58, 29.67], [5.0, 4.48, 28.92], [5.03, 8.71, 28.07], [6.14, 6.45, 27.38], [3.71, 6.67, 26.99], [4.64, 4.56, 26.1], [6.24, 10.82, 38.19], [2.55, 8.68, 37.41], [4.99, 8.7, 36.88], [3.76, 10.81, 36.22], [6.2, 10.81, 35.32], [2.54, 8.7, 34.64], [4.98, 8.69, 33.95], [3.76, 10.81, 33.22], [6.2, 10.81, 32.49], [2.54, 8.7, 31.75], [4.98, 8.7, 30.98], [3.78, 10.82, 30.28], [6.21, 10.83, 29.55], [2.58, 8.71, 28.94], [0.15, 0.21, 27.94], [3.71, 10.7, 27.22], [6.15, 10.83, 26.66], [2.22, 8.52, 26.15]], "largest_force_eV_per_A": 0.042}, "notes_on_the_results": {"warnings": ["The Fermi level has reached r²SCAN's own conduction band, whose carriers hold it back, so the barriers are less sure. The edges are read just behind the relaxed atoms."]}, "run_times": ["structure search with the learned potential PET-MAD and D3 (134 atoms): 403 s on 16 vCPUs (AMD EPYC).", "r²SCAN+rVV10 potentials and edges of a bulk crystal in our DFT code (8 atoms): 6 s on 16 vCPUs (AMD EPYC).", "HSE06 band edges of a bulk crystal in our DFT code (8 atoms): 8 s on 16 vCPUs (AMD EPYC).", "r²SCAN+rVV10 relaxation of a slab in our DFT code, 3 runs (54 to 134 atoms): 94 to 715 s each on 16 vCPUs (AMD EPYC, Intel Xeon).", "r²SCAN+rVV10 single point of a slab in our DFT code (134 atoms): 238 s on 60 vCPUs (Intel Xeon).", "r²SCAN+rVV10 single point of a slab in our DFT code, 2 runs (54 to 80 atoms): 139 to 317 s each on 16 vCPUs (Intel Xeon)."]}